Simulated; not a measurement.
{"formula": "Sr4Al5", "space_group": "P6_3/mmc", "property": "plasma frequency and Fermi velocity", "method": {"name": "r²SCAN", "program": "The DFT code and BoltzTraP2 26.3.1", "known_error": "In our tests on 28 metals, its plasma frequencies missed the measured ones by 13% in the median and were mostly too high, most of all in the magnets Fe and FeSn, at 1.7 and 2.6 times the measured."}, "notes": ["BoltzTraP2 interpolated the bands from 260 irreducible k-points. The sums over the Fermi surface are at 300 K, without spin–orbit coupling. The plasma frequency is Drude's, unscreened. All electrons are taken to have one mean free path λ, which isn't calculated. Correlations that make electrons heavier are left out."], "structure": {"cell": {"a": 5.879, "c": 17.274}, "sites": [["Sr", "4e", 0, 0, 0.1437], ["Sr", "4f", "1/3", "2/3", 0.0674], ["Al", "4f", "1/3", "2/3", 0.6281], ["Al", "6h", 0.4941, 0.9882, 0.25]], "relaxed_in": "r²SCAN", "starting_structure": "a guess, made by putting other elements into another crystal's structure, and relaxing or resizing it with learned potentials"}, "values": {"plasma_frequency_eV": 2.38, "rms_fermi_velocity_1e5_m_per_s": 3.5, "resistivity_times_mean_free_path_1e-16_ohm_m2": 31.8, "lowest_plasma_frequency_eV": 2.23, "highest_plasma_frequency_eV": 2.66, "resistivity_times_mean_free_path_along_best_axis_1e-16_ohm_m2": 26.3, "resistivity_times_mean_free_path_along_worst_axis_1e-16_ohm_m2": 35.5}, "ground_state": {"method": "r²SCAN", "program": "dft", "energy_above_hull_meV_per_atom": 0, "magnetic_order": "none"}, "notes_on_the_results": {"notes": ["The plasma frequency is 2.23 eV in the ab plane and 2.66 along c, with a root mean square of 2.38. On their own k-mesh, these sums have 0.51 states per eV and atom at the Fermi level.", "The resistivity times λ is 35.5 × 10⁻¹⁶ Ω m² in the ab plane and 26.3 along c, with a harmonic mean of 31.8."]}, "run_times": {"this_property": ["r²SCAN single point with band energies, 7 runs (18 atoms, 147 k-points): from 9 s (bands at 20 k-points) to 28 s (bands at 320 k-points) on 16 vCPUs (AMD EPYC), summing to 2.3 min.", "BoltzTraP2, band interpolation and Boltzmann transport, 4 runs (18 atoms): from 2 s (9 bands, 48 irreducible k-points) to 3 s (9 bands, 260 irreducible k-points) on 4 vCPUs (Intel Xeon), summing to 11 s.", "Together these used 37 vCPU-minutes."]}}